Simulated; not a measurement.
{"formula": "Ba3LaIrO6", "space_group": "R-3c", "property": "Raman spectrum", "method": {"name": "harmonic modes at Γ, from force constants, Born charges and Raman tensors by perturbation theory in r²SCAN, with Placzek's formula for a powder's areas at 532 nm and 300 K, off resonance", "program": "The DFT code, with our own scripts for the modes, their symmetries and their areas", "known_error": "In our tests on 40 insulators, half of 110 measured Raman lines were met within 1.4%, and nine in ten within 7%; the line of largest area was the one that is measured strongest in 8 of 10 crystals (whose spectra we took from memory), and no efficiency was set against a measured one."}, "notes": ["Strongest means of largest area. Widths aren't calculated, and a narrow line may stand taller.", "Only a few kinds of bond are examined in naming a mode's motion, so it may also stretch others.", "The values leave out spin–orbit coupling.", "The remaining notes are on the crystal's structure and ground state.", "In our tests on compounds of Rh, Ir, Pd, Pt or Au with oxygen or a halogen, the gap in r²SCAN was typically 30 to 50% narrower than HSE06's, which may itself be too wide.", "With spin–orbit coupling a gap in r²SCAN is usually too narrow, so it needn't be nearer the real one than the gap without."], "caution": "Some of these results are doubtful; see the notes after them.", "values": {"lines_allowed_by_symmetry": 14, "strongest_line_cm-1": 443, "strongest_line_percent_of_area": 36, "strongest_line_efficiency_1e-9_per_cm_per_sr": 320, "total_efficiency_1e-9_per_cm_per_sr": 910, "lines": [{"frequency_cm-1": 76, "symmetry": "Eg", "area_percent_of_strongest": 13, "kinetic_energy_and_motion": "Ba 57%, La 39%"}, {"frequency_cm-1": 87, "symmetry": "Eg", "area_percent_of_strongest": "<1", "kinetic_energy_and_motion": "Ba 81%"}, {"frequency_cm-1": 87, "symmetry": "A1g", "area_percent_of_strongest": 44, "kinetic_energy_and_motion": "Ba 99%"}, {"frequency_cm-1": 120, "symmetry": "Eg", "area_percent_of_strongest": 28, "kinetic_energy_and_motion": "Ba 92%"}, {"frequency_cm-1": 158, "symmetry": "Eg", "area_percent_of_strongest": 4, "kinetic_energy_and_motion": "Ba 69%, La 24%"}, {"frequency_cm-1": 202, "symmetry": "A1g", "area_percent_of_strongest": 2, "kinetic_energy_and_motion": "O 99%; turns IrO₆ groups"}, {"frequency_cm-1": 220, "symmetry": "Eg", "area_percent_of_strongest": 7, "kinetic_energy_and_motion": "O 98%"}, {"frequency_cm-1": 269, "symmetry": "Eg", "area_percent_of_strongest": 3, "kinetic_energy_and_motion": "O 95%; turns IrO₆ groups"}, {"frequency_cm-1": 315, "symmetry": "Eg", "area_percent_of_strongest": 1, "kinetic_energy_and_motion": "O 90%; stretches La–O"}, {"frequency_cm-1": 349, "symmetry": "Eg", "area_percent_of_strongest": 5, "kinetic_energy_and_motion": "O 99%; bends IrO₆ groups"}, {"frequency_cm-1": 443, "symmetry": "A1g", "area_percent_of_strongest": 100, "kinetic_energy_and_motion": "O 100%; bends IrO₆ groups"}, {"frequency_cm-1": 469, "symmetry": "Eg", "area_percent_of_strongest": 13, "kinetic_energy_and_motion": "O 100%; stretches Ir–O antisymmetrically"}, {"frequency_cm-1": 482, "symmetry": "Eg", "area_percent_of_strongest": 39, "kinetic_energy_and_motion": "O 100%; stretches Ir–O antisymmetrically"}, {"frequency_cm-1": 525, "symmetry": "A1g", "area_percent_of_strongest": 20, "kinetic_energy_and_motion": "O 100%; stretches Ir–O symmetrically"}], "optical_modes_by_where_symmetry_allows_them": {"Raman": "4A1g + 10Eg", "infrared": "6A2u + 11Eu", "neither Raman nor infrared": "5A1u + 6A2g"}, "mean_electronic_permittivity": 4.84}, "structure": {"cell": {"a": 10.362, "c": 11.957}, "sites": [["Ba", "18e", 0.3686, 0, 0.25], ["La", "6a", 0, 0, 0.25], ["Ir", "6b", 0, 0, 0], ["O", "36f", 0.0203, 0.174, 0.3932]], "relaxed_in": "r²SCAN", "starting_structure": "a guess, made by putting other elements into another crystal's structure, and relaxing or resizing it with learned potentials"}, "ground_state": {"method": "r²SCAN", "program": "dft", "energy_above_hull_meV_per_atom": 0, "magnetic_order": "none"}, "notes_on_the_results": {"notes": ["In the vibration at 443 cm⁻¹, with the largest move of an atom taken as 0.1 Å, the first-order changes of length include +0.05 Å for Ir–O (2.13 Å long), −0.08 Å for La–O (2.42 Å long) and −0.05 to +0.09 Å for Ba–O (2.73 to 2.88 Å long, and changing most at 2.77).", "With a least direct gap of only 2.10 eV in r²SCAN, the Raman strengths are rough, and in our test a gap of 1.2 eV gave ZnO the wrong strongest line. They grow fast as a gap narrows, so any error in the gap shows in them, and a laser of 2.33 eV that is near the real gap, or above it, gives other strengths, by resonance.", "A separate calculation of its harmonic spectrum, by frozen waves, found no imaginary mode at its own wavevectors."]}, "run_times": {"this_property": ["r²SCAN DFPT Γ-point phonons, permittivity and Born charges with their ground state (22 atoms, 54 k-points, further k-points of its own for the field's response): 77 s on 16 vCPUs (AMD EPYC).", "r²SCAN DFPT Raman tensors and χ⁽²⁾ with their ground state (22 atoms, 4×4×4 k-mesh, further k-points of its own for the field's response): 1.8 min on 16 vCPUs (Intel Xeon).", "Together these used 50 vCPU-minutes."]}}